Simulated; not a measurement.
{"material": "Pm-3m Ni₃Ge(100) on F-43m GaP(100)", "family": "metals on semiconductors and insulators", "design": {"substrate": "GaP", "film": "Ni3Ge", "fit": 1}, "method": "One abrupt interface between two stoichiometric slabs in vacuum, at 0 K, with the film strained to the substrate. Indices are on the axes of each space group's standard setting. Each crystal was relaxed beforehand in r²SCAN+rVV10 in VASP. The learned potential PET-MAD ranked its faces and endings, and with D3 chose the arrangement, and but for magnetic metals and some other magnets set the film's thinning and inner displacements and each slab's far face, which DFT holds as they are. r²SCAN+rVV10 in our DFT code (PAW, 480 eV, dipole correction) relaxed up to 6 Å on each side of the interface, and the same atoms of each slab alone, for up to three pairs of endings. The values are those of the pair with the highest work of separation less the cost of its two cuts, which is the potential's less what the bare slabs gain in DFT. Band edges are those of the unstrained bulk crystals in HSE06, plus any spin–orbit shift from r²SCAN in VASP, lined up by the atoms' potentials in each slab's middle, and followed to the interface along any field there.", "check_against_measurements": {"summary": "The barriers were compared with published measurements on 249 pairs, whatever face was measured and with a pair's two barriers related by its measured gap, and were 0.45 eV off for electrons and 0.53 for holes (root mean square), with the largest misses on wide gaps. Their differences between two substrates under one metal beat predicting none, though for electrons only narrowly without the gaps of over 5 eV, but those between two metals on one substrate didn't: they were 0.44 eV off against 0.38, though 70% of those measured at 0.2 eV or more had the right sign. The works were compared with those of 62 pairs, mostly from liquid drops on ceramics or glass and then raised by 28% (the median by which the solid metals' calculated surface energies exceed their liquids' measured surface tensions), and were 0.76 J/m² too high on average, most of all on nitrides, SiC and diamond, and their differences were worse than predicting none (1.04 against 0.54 J/m²). The dipole is unchecked. Where two metals' barriers were calculated to differ by 0.65 eV or more, the measured difference was typically a third of that, so a ranking of metals is the calculation's, and may not hold in real contacts. The 25 electron barriers that were calculated at 0.6 eV or less, with 1.5 eV or more for holes, were 0.5 eV too low on average. About a fifth of the library was added after this comparison: most of its magnets, ordered alloys and semimetals, every crystal of over 24 atoms, and those with Pr, Nd or a noble gas. Eleven electron barriers with those metals, seven of them Cr's, were then 0.77 eV off, or 0.43 without Cr on BN, which was 2.2 eV too low. Three more were stopped unfinished.", "properties": {"electron barrier": {"bar": "missed, with an error in a change of substrate of 0.63 eV, against a bar of 0.40 and 1.31 for predicting no change", "least_change_taken_as_resolved": "0.65 eV"}, "hole barrier": {"bar": "missed, with an error in a change of substrate of 0.80 eV, against a bar of 0.40 and 1.71 for predicting no change", "least_change_taken_as_resolved": "0.8 eV"}}, "failed": {"a barrier's change between two metals on one substrate": "an error of 0.44 eV, against a bar of 0.40 and 0.38 for predicting no change", "work of separation": "an error in a change of 1.04 J/m², against a bar of 0.45 and 0.54 for predicting no change"}}, "known_limit": "Against measurements of liquid metals on crystals with a gap, this method's works of separation did worse than predicting no change. They are those of ideal, clean faces, and can be many times the measured ones, above all on diamond, SiC and nitrides. Our DFT code often warns that a k-mesh, which is shifted off Γ, lacks the crystal's symmetry. For 107 bulk crystals with that warning, the HSE06 gaps were within 0.1 eV of VASP's. Its effect on the slabs is untested.", "warnings": ["Nothing tests how far the two crystals would react in time, or whether this interface could be grown. Other faces, endings or oxygen contents can give very different values."], "caution": "Some of these results are doubtful; see the notes after them.", "substrate": {"formula": "GaP", "space_group": "F-43m", "lattice_lengths_A": [5.434, 5.434, 5.434], "face": "(100)", "cells_in_the_ending": 2, "outer_planes_before_relaxing": "P, Ga₂ at 1.4 Å, P₂ at 2.7 Å", "on_the_relaxed_bare_face": "each element's outermost atom lies at a depth of 0.0 Å for P and 1.7 Å for Ga", "hse06_gap_eV": 2.21, "r2scan_rvv10_gap_without_spin_orbit_coupling_eV": 1.79, "spin_orbit_coupling_included": true, "bare_ionisation_energy_eV": 6.7, "bare_electron_affinity_eV": 4.49}, "film": {"formula": "Ni3Ge", "space_group": "Pm-3m", "lattice_lengths_A": [3.523, 3.523, 3.523], "face": "(100)", "cells_in_the_ending": 1, "outer_planes_before_relaxing": "Ni₂, NiGe at 1.8 Å", "on_the_relaxed_bare_face": "each element's outermost atom lies at a depth of 0.0 Å for Ni and 1.7 Å for Ge", "note": "The lattice lengths are the unstrained crystal's, and the bare levels the strained film's.", "bare_work_function_eV": 5.17}, "fit": "5 cells of Ni₃Ge(100) on 4 of GaP(100), with [02-1] along [01-1], in 59.1 Å² and 136 atoms; the film is strained by −2.4% and −2.4% in the plane and +2.4% along its normal", "values": {"electron_barrier_eV": 1.64, "hole_barrier_eV": 0.57, "work_of_separation_J_per_m2": 4.13, "shortest_distance_across_A": 2.14, "interface_dipole_eV": -0.97}, "standard_errors": {"work_of_separation_J_per_m2": 0.37, "electron_barrier_eV": 0.12, "hole_barrier_eV": 0.12, "interface_dipole_eV": 0.82, "shortest_distance_across_A": 0.01}, "definitions": {"electron_barrier_eV": "The substrate's conduction edge less the Fermi level.", "hole_barrier_eV": "The Fermi level less the substrate's valence edge.", "work_of_separation_J_per_m2": "The energy to part the interface into two relaxed slabs, with the film still strained.", "shortest_distance_across_A": "The shortest distance between an atom of the substrate and one of the film.", "interface_dipole_eV": "How far joining raises the film's levels against the substrate's, from where a common vacuum level puts them.", "standard_errors": "Rough allowances for tied endings, a field in a slab, charge in r²SCAN's bands or a semimetal's gap on the k-mesh. They aren't statistical, and leave out the method's own error."}, "search": ["the learned potential PET-MAD, with D3's dispersion, relaxed 32 placings of 4 pairs of endings, and has a work of separation of 3.91 J/m² for this one", "GaP(100) is made neutral by a partly filled outer plane, and ends, before relaxing and in 2 cells of its face, in P, Ga₂ at 1.4 Å, P₂ at 2.7 Å", "Ni₃Ge ends, before relaxing and in one cell of its face, in Ni₂, NiGe at 1.8 Å"], "other_endings": ["in the same DFT with GaP ending in Ga, P₂ at 1.4 Å, Ga₂ at 2.7 Å, which ranks 0.37 J/m² behind: electron barrier 1.41 eV, hole barrier 0.80 eV, dipole +0.68 eV and work of separation 3.39 J/m², with a bare ionisation energy of 5.29 eV for GaP and Ni–P nearest across (its joined cell's furthest atom, of P, moved 1.42 Å; less sure, for a rearranged joined cell)", "another pair of endings ties with the first, in this ranking or in the potential's alone, so its values could have come first"], "bonding": "shortest distance across 2.14 Å (Ni–P, the film's atom first); contacts within 1.17 times their covalent radii and 0.7 Å of both atoms' shortest: Ni–P 13.5 per nm² at 2.14–2.16 Å, Ni–Ga 13.5 per nm² at 2.39–2.46 Å", "structure": {"cell_A": [[0.0, 7.685, 0.0], [-7.685, 0.0, 0.0], [0.0, 0.0, 46.08]], "symbols": "P Ga Ga P P Ga Ga P P Ga Ga P P Ga Ga P P Ga Ga P P Ga Ga P P Ga Ga P P Ga Ga P P Ga Ga P P Ga Ga P P Ga Ga P P Ga Ga P P Ga Ga P P Ga Ga P Ni Ge Ni Ni Ni Ge Ni Ni Ni Ge Ni Ni Ni Ge Ni Ni Ni Ge Ni Ni Ni Ge Ni Ni Ni Ge Ni Ni Ni Ge Ni Ni Ni Ge Ni Ni Ni Ge Ni Ni Ni Ge Ni Ni Ni Ge Ni Ni Ni Ge Ni Ni Ni Ge Ni Ni Ni Ge Ni Ni Ni Ge Ni Ni Ni Ge Ni Ni Ni Ge Ni Ni Ni Ge Ni Ni Ni Ge Ni Ni", "substrate_atoms": 56, "positions_from_the_learned_potential_A": [[-1.92, 3.83, 6.74], [-3.38, 3.84, 8.43], [-0.47, 3.84, 8.43], [-0.0, 5.76, 9.71], [-7.68, 1.92, 9.71], [-5.76, 1.95, 11.09], [-1.92, 1.89, 11.09], [-1.92, 3.84, 12.43], [-5.76, 3.84, 12.46], [-0.0, 0.0, 13.8], [0.0, 3.84, 13.8], [-7.69, 5.76, 15.16], [-7.69, 1.92, 15.16], [-1.92, 5.76, 16.52], [-1.92, 1.92, 16.52], [-1.92, 3.84, 17.88], [-5.76, 3.84, 17.88], [-0.0, 0.0, 19.24], [0.0, 3.84, 19.24], [-0.0, 5.76, 20.62], [-0.0, 1.92, 20.55], [-5.82, 1.91, 21.95], [-5.71, 5.77, 21.94], [-1.89, 3.85, 23.31], [-5.74, 3.84, 23.29], [-0.06, 7.24, 24.68], [-7.62, 4.29, 24.68], [-0.0, 1.92, 25.52], [-5.76, 7.67, 6.74], [-7.22, 7.68, 8.43], [-4.31, 7.68, 8.43], [-3.84, 1.92, 9.71], [-3.84, 5.76, 9.71], [-1.92, 5.79, 11.09], [-5.76, 5.74, 11.09], [-5.77, 7.68, 12.43], [-1.92, 7.68, 12.46], [-3.84, 3.84, 13.8], [-3.84, 0.0, 13.8], [-3.84, 1.92, 15.16], [-3.84, 5.76, 15.16], [-5.76, 1.92, 16.52], [-5.76, 5.76, 16.52], [-5.76, 0.0, 17.88], [-1.92, 0.0, 17.88], [-3.84, 3.84, 19.24], [-3.84, 0.0, 19.24], [-3.84, 1.92, 20.62], [-3.84, 5.77, 20.55], [-1.98, 5.76, 21.94], [-1.86, 1.93, 21.95], [-5.79, 7.68, 23.3], [-1.94, 7.68, 23.3], [-3.83, 3.43, 24.65], [-3.85, 0.41, 24.65], [-3.85, 5.77, 25.6], [-6.92, 4.23, 39.34], [-1.54, 5.0, 39.33], [-0.0, 5.77, 37.57], [-0.77, 3.46, 37.57], [-6.92, 4.23, 35.77], [-1.54, 4.99, 35.76], [-0.01, 5.76, 33.98], [-0.77, 3.46, 33.98], [-6.92, 4.23, 32.17], [-1.54, 4.99, 32.17], [-0.01, 5.76, 30.39], [-0.78, 3.46, 30.38], [-6.94, 4.24, 28.6], [-1.53, 5.01, 28.56], [-0.0, 5.76, 26.59], [-0.78, 3.46, 26.83], [-3.84, 5.76, 39.34], [-6.15, 6.53, 39.33], [-4.61, 7.3, 37.57], [-5.38, 5.0, 37.57], [-3.85, 5.76, 35.77], [-6.15, 6.53, 35.76], [-4.62, 7.3, 33.98], [-5.38, 4.99, 33.98], [-3.85, 5.76, 32.17], [-6.15, 6.53, 32.17], [-4.62, 7.3, 30.37], [-5.39, 5.0, 30.37], [-3.85, 5.76, 28.61], [-6.16, 6.52, 28.56], [-4.62, 7.35, 26.85], [-5.45, 4.98, 26.8], [-5.38, 1.15, 39.34], [-0.0, 1.92, 39.33], [-6.15, 2.69, 37.57], [-6.92, 0.38, 37.57], [-5.39, 1.15, 35.77], [-0.0, 1.92, 35.76], [-6.15, 2.69, 33.98], [-6.92, 0.38, 33.98], [-5.38, 1.15, 32.17], [-0.01, 1.92, 32.17], [-6.15, 2.7, 30.38], [-6.91, 0.38, 30.38], [-5.37, 1.19, 28.59], [-0.01, 1.92, 28.62], [-6.12, 2.7, 26.77], [-6.91, 0.38, 26.82], [-2.31, 2.69, 39.34], [-4.61, 3.46, 39.33], [-3.08, 4.23, 37.57], [-3.84, 1.92, 37.57], [-2.31, 2.69, 35.77], [-4.62, 3.46, 35.76], [-3.08, 4.23, 33.98], [-3.85, 1.92, 33.98], [-2.31, 2.69, 32.17], [-4.62, 3.46, 32.17], [-3.08, 4.22, 30.37], [-3.85, 1.92, 30.39], [-2.33, 2.65, 28.59], [-4.61, 3.46, 28.57], [-3.07, 4.18, 26.84], [-3.85, 1.92, 26.56], [-0.77, 7.3, 39.34], [-3.07, 0.38, 39.33], [-1.54, 1.15, 37.57], [-2.31, 6.53, 37.57], [-0.77, 7.3, 35.77], [-3.08, 0.38, 35.76], [-1.54, 1.15, 33.98], [-2.31, 6.53, 33.98], [-0.77, 7.3, 32.17], [-3.08, 0.38, 32.17], [-1.54, 1.14, 30.38], [-2.31, 6.53, 30.37], [-0.75, 7.29, 28.6], [-3.08, 0.38, 28.57], [-1.58, 1.14, 26.77], [-2.25, 6.55, 26.8]], "relaxed_positions_A": [[-1.92, 3.83, 6.74], [-3.38, 3.84, 8.43], [-0.47, 3.84, 8.43], [-0.0, 5.76, 9.71], [-7.68, 1.92, 9.71], [-5.76, 1.95, 11.09], [-1.92, 1.89, 11.09], [-1.92, 3.84, 12.43], [-5.76, 3.84, 12.46], [0.0, 0.0, 13.8], [0.0, 3.84, 13.8], [-7.69, 5.76, 15.16], [-7.69, 1.92, 15.16], [-1.92, 5.76, 16.52], [-1.92, 1.92, 16.52], [-1.92, 3.84, 17.88], [-5.76, 3.84, 17.88], [0.0, 0.0, 19.24], [0.0, 3.84, 19.24], [0.0, 5.76, 20.62], [0.0, 1.92, 20.55], [-5.83, 1.91, 21.95], [-5.71, 5.77, 21.96], [-1.86, 3.84, 23.32], [-5.73, 3.84, 23.32], [-0.09, 7.19, 24.72], [-7.6, 4.34, 24.72], [-0.01, 1.92, 25.59], [-5.76, 7.67, 6.74], [-7.22, 7.68, 8.43], [-4.31, 7.68, 8.43], [-3.84, 1.92, 9.71], [-3.84, 5.76, 9.71], [-1.92, 5.79, 11.09], [-5.76, 5.74, 11.09], [-5.77, 7.68, 12.43], [-1.92, 7.68, 12.46], [-3.84, 3.84, 13.8], [-3.84, 0.0, 13.8], [-3.84, 1.92, 15.16], [-3.84, 5.76, 15.16], [-5.76, 1.92, 16.52], [-5.76, 5.76, 16.52], [-5.76, 0.0, 17.88], [-1.92, 0.0, 17.88], [-3.84, 3.84, 19.24], [-3.84, 0.0, 19.24], [-3.84, 1.92, 20.62], [-3.84, 5.76, 20.56], [-1.97, 5.76, 21.96], [-1.86, 1.93, 21.95], [-5.82, 7.69, 23.32], [-1.96, 7.69, 23.32], [-3.79, 3.41, 24.68], [-3.89, 0.43, 24.68], [-3.85, 5.76, 25.63], [-6.92, 4.23, 39.4], [-1.54, 5.0, 39.39], [-0.0, 5.77, 37.63], [-0.77, 3.46, 37.63], [-6.92, 4.23, 35.83], [-1.54, 5.0, 35.81], [-0.0, 5.76, 34.03], [-0.77, 3.46, 34.03], [-6.92, 4.23, 32.23], [-1.54, 5.0, 32.23], [-0.0, 5.76, 30.42], [-0.78, 3.46, 30.43], [-6.94, 4.22, 28.62], [-1.53, 5.02, 28.59], [-0.0, 5.76, 26.63], [-0.79, 3.47, 26.85], [-3.84, 5.77, 39.4], [-6.15, 6.53, 39.39], [-4.61, 7.3, 37.63], [-5.38, 5.0, 37.63], [-3.85, 5.76, 35.83], [-6.15, 6.53, 35.81], [-4.62, 7.3, 34.03], [-5.38, 5.0, 34.03], [-3.85, 5.76, 32.23], [-6.15, 6.53, 32.23], [-4.62, 7.31, 30.41], [-5.39, 5.0, 30.42], [-3.85, 5.76, 28.65], [-6.17, 6.5, 28.59], [-4.64, 7.34, 26.88], [-5.44, 4.97, 26.84], [-5.38, 1.15, 39.4], [-0.0, 1.92, 39.39], [-6.15, 2.69, 37.63], [-6.92, 0.39, 37.63], [-5.39, 1.15, 35.83], [-0.0, 1.92, 35.81], [-6.15, 2.69, 34.03], [-6.92, 0.38, 34.03], [-5.38, 1.15, 32.23], [-0.0, 1.92, 32.23], [-6.15, 2.7, 30.43], [-6.92, 0.39, 30.43], [-5.39, 1.19, 28.61], [-0.01, 1.92, 28.68], [-6.1, 2.71, 26.79], [-6.91, 0.38, 26.85], [-2.31, 2.69, 39.4], [-4.61, 3.46, 39.39], [-3.08, 4.23, 37.63], [-3.84, 1.92, 37.63], [-2.31, 2.69, 35.83], [-4.62, 3.46, 35.81], [-3.08, 4.23, 34.03], [-3.85, 1.92, 34.03], [-2.31, 2.69, 32.23], [-4.62, 3.46, 32.23], [-3.08, 4.21, 30.41], [-3.85, 1.92, 30.42], [-2.31, 2.65, 28.62], [-4.59, 3.45, 28.6], [-3.06, 4.19, 26.88], [-3.85, 1.92, 26.59], [-0.77, 7.3, 39.4], [-3.07, 0.39, 39.39], [-1.54, 1.16, 37.63], [-2.31, 6.53, 37.63], [-0.77, 7.3, 35.83], [-3.08, 0.38, 35.81], [-1.54, 1.15, 34.03], [-2.31, 6.53, 34.03], [-0.77, 7.3, 32.23], [-3.08, 0.38, 32.23], [-1.55, 1.14, 30.43], [-2.31, 6.53, 30.42], [-0.76, 7.31, 28.62], [-3.11, 0.39, 28.6], [-1.59, 1.14, 26.79], [-2.26, 6.56, 26.85]], "largest_force_eV_per_A": 0.011}, "notes_on_the_results": {"warnings": ["The slab of GaP carries a field, by which its levels are put 0.29 eV higher at the interface than in its middle. The values are less sure for that.", "Alone, the slab of GaP has states deep in its gap, as a face that isn't fully reconstructed does. Its bare levels, the dipole and the work may therefore be far from a real surface's, and so may the line-up where the crystals hardly bond."]}, "run_times": ["structure search with the learned potential PET-MAD and D3 (136 atoms): 307 s on 16 vCPUs (AMD EPYC).", "r²SCAN+rVV10 potentials and edges of a bulk crystal in our DFT code (2 atoms): 3 s on 16 vCPUs (AMD EPYC).", "HSE06 band edges of a bulk crystal in our DFT code (2 atoms): 8 s on 16 vCPUs (Intel Xeon).", "r²SCAN+rVV10 relaxation of a slab in our DFT code, 5 runs (56 to 136 atoms): 42 to 502 s each on 16 vCPUs (AMD EPYC, Intel Xeon).", "r²SCAN+rVV10 single point of a slab in our DFT code, 5 runs (56 to 136 atoms): 41 to 481 s each on 16 vCPUs (AMD EPYC)."]}